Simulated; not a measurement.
{"formula": "V15Mn", "space_group": "Cmmm", "property": "magnetic ground state among collinear orders", "method": {"name": "r²SCAN", "program": "dft", "known_error": "On metals of V to Ni other than oxides and halides in our tests, it told rightly whether a magnet has a net moment or is an antiferromagnet in 82 of 96, made strong magnets' net moments 14% too large on average, and gave moments to 13 of 22 that have no magnetic order. Its competing phases and elements may have used any of our builds. Put on one zero, their energies agreed within 0.13 meV per atom in nine of ten, but about one magnetic run in fifty ended in another state."}, "notes": ["The moments are spins alone, and a site's is that within a sphere whose radius is about 0.4 of its atom's shortest bond.", "A label such as V1 counts that element's sites, in the structure's order.", "Moments that are too large can reverse the polarisation's sign, as they do in iron.", "In our tests r²SCAN made most magnetic metals' net moments too large, a few by over half. A weak moment can be several times too large, and even a large one may not be real."], "caution": "Some of these results are doubtful; see the notes after them.", "structure": {"cell": {"a": 5.958, "b": 8.426, "c": 8.391}, "sites": [["V", "2a", 0, 0, 0], ["V", "2b", 0.5, 0, 0], ["V", "2c", 0.5, 0, 0.5], ["V", "4e", 0.25, 0.25, 0], ["V", "4f", 0.25, 0.25, 0.5], ["V", "8n", 0, 0.2516, 0.249], ["V", "8o", 0.2478, 0, 0.2531], ["Mn", "2d", 0, 0, 0.5]], "relaxed_in": "r²SCAN", "starting_structure": "a guess, made by putting other elements into another crystal's structure, and relaxing or resizing it with learned potentials"}, "values": {"magnetic_order": "ferrimagnetic", "kind_of_order_is_decided_in_this_method": false, "net_moment_μB_per_formula_unit": 1.35, "magnetisation_T": 0.074, "site_moments_μB": {"V1": 0.34, "V2": 0.5, "V3": -0.6, "V4": -0.4, "V5": 0.81, "V7": 0.41, "Mn": -1.83}, "spin_polarisation_at_fermi_level_percent": -3, "list_of_orders": [{"order": "the ground state's order (spins opposed in all of the Mn–V5 pairs at 2.58 Å)", "energy_meV_per_magnetic_atom": 0}, {"order": "no moments", "energy_meV_per_magnetic_atom": 20}]}, "ground_state": {"method": "r²SCAN", "program": "dft", "energy_above_hull_meV_per_atom": 9}, "notes_on_the_results": {"notes": ["By their coarse meshes of k-points, the list's energies can be several meV off.", "The polarisation is averaged over about 0.1 eV, and is negative since it favours the minority spin.", "The magnetic order is undecided, since the lowest states are too close to rank with confidence. One of them has opposed spins and no net moment, and the values are for another. Spins are opposed in all of the Mn–V5 pairs at 2.58 Å and in all of the V3–V5 pairs at 2.58 Å.", "No state is clearly lower than this one, of those found from 22 collinear starts. The list's distances and energies, per magnetic atom, are from rougher runs with fewer k-points, on the structure relaxed from parallel spins. Some spins of a parallel start turned over by themselves, so there is no relaxed parallel state to compare with. The atoms that count as magnetic here are 27% of the V and all of the Mn."]}}